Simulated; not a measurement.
{"film": "amorphous In–Ga oxide (In:Ga = 1:2)", "defect": "a doubly ionised oxygen vacancy", "series": "Oxygen vacancies in whole cells of amorphous In–Ga–Zn oxides, from film to film", "method": "Plane-wave PAW DFT in our DFT code, at the one k-point (¼, ¼, ¼) and at the film's own fixed lattice. r²SCAN found the structures, with the middle of a smooth cutoff at 330 eV in the searches and then at 540 eV. HSE06, DD-PBE0 and HISS are single points at those structures, at 510 eV. DD-PBE0 has 1/ε∞ = 0.284 of exact exchange, by the film's calculated ε∞, and HISS is a double range-separated hybrid. An even number of electrons was relaxed without spin, and then tested for a lower magnetic state in r²SCAN, but not in the hybrids. \"HSE06, relaxed\" has each structure converged again in HSE06. The search alone was at the k-point (½, ½, ½). A site is named by the metals about its O in the perfect film. A vacancy's site is the O's place that is left over when all O are matched to those by the least movement. The vacancy was relaxed at every O, and again with each near O halfway into it. Further starts came from a learned potential, which relaxed nine hard shakes at every O, and annealed the 16 lowest sites for 16 ps at up to 900 K. The neutral vacancy was relaxed at every O and about the lowest ionised forms, with metals drawn together, but had no anneal of its own, which may raise the level. A neutral form counts only if it keeps its electrons, though one that gives them to the conduction band may lie lower. A minimum or a hop wasn't kept if its atoms that move over 0.5 Å (16 or more, for a neutral form) form a chain across the cell, and so join their own images. A glass can relax for good when it's disturbed. So at low or limiting minima the defect was undone and the film relaxed, and any gain of over 0.05 eV was added back there, and at each minimum that is nearer to that film than to the first. That test can miss a gain, so a low site may still owe some of its depth to one. It can also find a gain that a form hadn't taken, which puts that form too high. A vacancy's O was put back in its own place and in other holes, 24 of them for the lowest sites. Hops between those minima were then tried in rounds, the likeliest to carry the flow first, by nudged elastic bands, and each saddle was converged and relaxed down both sides. It gets the lesser of their gains, and lies no lower than either. A converged elastic band also joins its own ends, at its top, and a low one that failed to was run longer, with twice the images. A band can step over a narrow saddle or a gain, or pass through a minimum or a hop that spans the cell, and so may join its ends too low. A minimum's chain across the cell was counted from the first film. But once the search had ended, up to two refused minima of charge +2 were tested further, if they lay over 0.05 eV under the lowest and had no chain as counted from a film that had relaxed for good. Each was kept if it stayed that low after more tests for a gain, and also after allowing for its change against plain vacancies in a cell four times as large. A gain that those tests found was also added back at any kept minimum that is nearer to its film than to every earlier one. The long-range barrier is the top of the lowest way that was found from a site to its own periodic image, over the cell's lowest site, without the zero-point energy. The diffusivity D is that of one defect in equilibrium on the whole periodic network, as the mean of three axes. The search aims at the lowest way in any direction, so D is often that of one channel, which repeats from cell to cell. Rates are from harmonic transition-state theory with quantum modes and no thermal expansion, times Skodje and Truhlar's tunnelling factor for a parabolic barrier. A prefactor is one saddle's rate divided by exp(−barrier/kT), so it includes the zero-point energy, which the barrier leaves out. Every method's rate has r²SCAN's prefactor, in which any other mode within 15 cm⁻¹ of zero counts as 15. The modes are the whole cell's, at the search's settings. A site's share of the time includes its vibrations' free energy, and a rate from the lowest site counts only for that site's share. Only the sites and saddles that matter most were converged at 540 eV, and have their own hybrids and modes. The rest keep the search's energies, moved as those moved on average, though a hybrid can reorder them by a few tenths of an eV. A linear fit of ours, of the hybrids' energies to interatomic distances, then picked any further minima of charge +2 that a hybrid might put under the lowest, and up to three of those were converged too. One was passed over if it lay in another relaxed film, or if its own or a neighbour's undoing showed a gain in r²SCAN, or by that fit one of over half its depth in a hybrid. No value is the fit's. It also picked saddles to converge, where their assumed heights made a hybrid's way across seem too low or too high. A step's free energy is never taken as lower than that of either end. Where unconverged minima more than halved D in that way, the weightiest were converged too. A missed hop would make D too low, and a missed deeper site too high. A real film also has rarer and deeper sites than one cell, and other defects that trap, so fewer defects should move more slowly there. A formation energy has the Fermi level at the same method's conduction edge, with the atoms at rest, counts O from ½O₂ and H from ½H₂, and has Kumagai and Oba's correction for a charge's images, as the mean over the cell's converged structures at that charge. The level is the Fermi level at which the lowest forms that were found at the two charges tie, wherever they lie in the cell. It's counted from that edge, so one in the gap is negative. D is the vacancy's, as the net flow of O that it carries, and not a tracer's. D at the edge is for the Fermi level at the conduction edge, if the ionised vacancy freely becomes the cell's lowest neutral one, which is assumed not to move. That one's hops would raise it, and a lower neutral form would lower it. It leaves out the charge +1, and the change in vibrations between those two. In, Ga and Zn count as bonded to O within 2.65, 2.35 and 2.5 Å, and to H within 2.45, 2.2 and 2.25. A bond to O is broken or made if it passes that by 0.15 Å on both sides.", "film's_making": "The film is modelled by 8 cubic, periodic and stoichiometric cells of 180 atoms, with no surface and no hydrogen of their own. A learned potential cooled each from a melt, at 10 K/ps from 1,900 to 700 K, at no pressure. r²SCAN relaxed the cells to zero pressure, though a cube keeps a shear stress of about 1 GPa, and aged them: it put a vacancy (neutral, and +2) or a proton at each O, or a hydride beside each metal atom, relaxed, undid that and relaxed again, and kept any form that was over 0.04 eV lower with no O–O or metal–metal bond. A wider search can still find lower ones. A sputtered or ALD film isn't made so, and its structure may differ.", "known_errors": "An ionised vacancy's change fills much of so small a cell, so one cell's figures are rough. In six cells of different compositions, r²SCAN's search went on with more starts at every O, about 65% more hops and a longer anneal at 1,000 K. That found a lower way across in three, by 0.10 to 0.32 eV, and moved the barrier by 0.13 eV (root mean square; 9%) and D at 300 °C by 0.9 of a decade. In 12 cells the lowest site and the two weightiest saddles were converged again in a cell eight times as large, in r²SCAN at the lower cutoff and with no new search. The heights of 19 saddles moved by 0.27 eV (root mean square; 19% of the mean barrier), and by up to 0.8, while 5 didn't converge. None of those cells was of lowered density. A minimum that is nearer to several relaxed films than to the first takes the greatest of their gains, which may be too much. At the search's own sites every method takes r²SCAN's gain, which the lowest has in about a third of the cells. Some of a site's depth in a hybrid may be a gain of the film's that r²SCAN lacks. The remaining tests were of single hops in such films. At the full cutoff and with opposite finite differences, 12 hops' r²SCAN prefactors moved by 0.08 of a decade (root mean square; 20%), but the harmonic approximation itself wasn't tested. At the same structures, 31 r²SCAN barriers differed in VASP by 0.05 eV (root mean square; 6%). Against the RPA at the same structures, 36 barriers of defects with H were on average 12% lower in r²SCAN, and 7 to 8% in HSE06 and DD-PBE0, while HISS's scattered by 12%. For 24 of bare vacancies, the root mean square difference was 5% in HSE06 and DD-PBE0, 10% in r²SCAN and 14% in HISS.", "lab_check": "We found no measured barrier or rate that is known to be this defect's, so these values are unchecked. Models of films' anneals and transistors' drift that were built on like calculations have missed their tests against measurements.", "cell": {"name": "cell 1", "atoms": "In24 Ga48 O108", "side_Å": 13.02, "film's_density_g/cm³": 5.82, "defects_per_cm³": "5e+20"}, "search": "831 relaxations and 630 tried hops gave 516 minima and 264 saddles that were kept. Of those, 7 sites and 11 tops were converged at 540 eV and kept, which in r²SCAN at 300 °C have 98% of the defect's time and 58% of the resistance. The main ones are given.", "lowest_sites": [{"site": "O 168 (InGa3)", "film's_change": {"furthest_move": "Ga by 1.18 Å", "move_over_0.5_Å": "5 Ga and 5 O", "bonds_broken": "1 In–O and 4 Ga–O", "bonds_made": "2 In–O and 4 Ga–O"}, "over_the_lowest_eV": {"r²SCAN": 0.0, "HSE06": 0.0, "DD-PBE0": 0.0, "HISS": 0.0, "HSE06, relaxed": 0.0}, "share_of_the_defect's_time_in_r²SCAN": {"100 °C": "58%", "400 °C": "24%"}, "notes": ["Here or in a minimum beside it the film itself has relaxed for good, for which 0.13 eV, from the search, was added to every method's energy."]}, {"site": "O 78 (Ga3)", "film's_change": {"furthest_move": "Ga by 1.16 Å", "move_over_0.5_Å": "4 Ga, 6 O and 1 In", "bonds_broken": "1 In–O and 5 Ga–O", "bonds_made": "2 In–O and 3 Ga–O"}, "over_the_lowest_eV": {"r²SCAN": 0.04, "HSE06": 0.06, "DD-PBE0": 0.06, "HISS": 0.04, "HSE06, relaxed": 0.09}, "share_of_the_defect's_time_in_r²SCAN": {"100 °C": "14%", "400 °C": "11%"}, "notes": ["Here or in a minimum beside it the film itself has relaxed for good, for which 0.13 eV, from the search, was added to every method's energy."]}], "lowest_way_across_in_r²SCAN": {"steps": 15, "sites": "O 76 (InGa3), O 78 (Ga3), O 168 (InGa3), O 97 (InGa2), O 100 (In2Ga), O 103 (In2Ga2), O 126 (In2Ga), O 113 (In2Ga2), O 76 (InGa3)"}, "limiting_steps": [{"step": "O moves into the vacancy", "top": "a saddle", "sites": ["Ga3", "InGa3"], "O_moves_Å": 3.25, "film's_change": {"furthest_move": "O by 3.25 Å", "move_over_0.5_Å": "2 O and 1 Ga", "bonds_broken": "1 In–O and 3 Ga–O", "bonds_made": "1 In–O and 3 Ga–O"}, "moving_O's_metals": "Ga at 1.77 Å (4 O), Ga at 1.79 Å (5 O)", "imaginary_wavenumber_cm⁻¹": 87, "over_the_lowest_site_eV": {"r²SCAN": 1.11, "HSE06": 1.22, "DD-PBE0": 1.24, "HSE06, relaxed": 1.23}, "prefactor_from_r²SCAN's_lowest_site_THz": {"100 °C": 140.0, "200 °C": 130.0, "300 °C": 130.0, "400 °C": 130.0}, "share_of_the_network's_resistance_in_r²SCAN": {"100 °C": "18%", "400 °C": "21%"}, "notes": ["Here or in a minimum beside it the film itself has relaxed for good, for which 0.13 eV, from the search, was added to every method's energy."]}, {"step": "O moves into the vacancy", "top": "a saddle", "sites": ["In3Ga", "Ga3"], "O_moves_Å": 1.72, "film's_change": {"furthest_move": "O by 1.72 Å", "move_over_0.5_Å": "2 O", "bonds_broken": "1 Ga–O", "bonds_made": "1 In–O and 1 Ga–O"}, "moving_O's_metals": "Ga at 1.80 Å (5 O), In at 2.04 Å (6 O)", "atoms_within_3.5_Å_of_the_moving_O_xyz": "O 0.00 0.00 0.00; Ga 1.53 0.41 -0.85; In -0.08 -0.71 1.91; O -1.55 -1.88 0.87; Ga -1.29 -2.14 -0.96; O 0.58 1.86 -1.83; O -1.85 2.08 -0.43; O 2.78 -0.77 0.13; O -1.82 0.82 2.08; Ga -2.81 0.74 0.53; In -0.65 2.78 1.11; O 1.70 -0.46 -2.54; Ga -1.20 1.80 -2.35; O 1.67 0.14 2.84; O 2.82 1.85 -0.24; O 0.24 -3.00 -1.56; O -1.97 -1.40 -2.48", "imaginary_wavenumber_cm⁻¹": 133, "over_the_lowest_site_eV": {"r²SCAN": 1.33, "HSE06": 1.55, "DD-PBE0": 1.62, "HISS": 1.81, "HSE06, relaxed": 1.57}, "prefactor_from_r²SCAN's_lowest_site_THz": {"100 °C": 2100.0, "200 °C": 1600.0, "300 °C": 1300.0, "400 °C": 1200.0}, "share_of_the_network's_resistance_in_r²SCAN": {"100 °C": "12%", "400 °C": "24%"}, "notes": ["Here or in a minimum beside it the film itself has relaxed for good, for which 0.28 eV, from the search, was added to every method's energy."]}, {"step": "the film rearranges about the defect", "top": "a saddle", "sites": ["InGa3"], "O_moves_Å": 0.66, "film's_change": {"furthest_move": "O by 0.66 Å", "move_over_0.5_Å": "6 O", "bonds_broken": "2 In–O and 2 Ga–O", "bonds_made": "1 In–O and 4 Ga–O"}, "moving_O's_metals": "Ga at 1.86 Å (4 O), Ga at 1.95 Å (5 O)", "imaginary_wavenumber_cm⁻¹": 55, "over_the_lowest_site_eV": {"r²SCAN": 1.25, "HSE06": 1.43, "DD-PBE0": 1.49, "HSE06, relaxed": 1.4}, "prefactor_from_r²SCAN's_lowest_site_THz": {"100 °C": 2900.0, "200 °C": 2400.0, "300 °C": 2100.0, "400 °C": 2000.0}, "share_of_the_network's_resistance_in_r²SCAN": {"100 °C": "9%", "400 °C": "2%"}, "sets_the_barrier_in": ["HSE06", "DD-PBE0", "HISS", "HSE06, relaxed"], "notes": ["Here or in a minimum beside it the film itself has relaxed for good, for which 0.13 eV, from the search, was added to every method's energy."]}, {"step": "the film rearranges about the defect", "top": "a saddle", "sites": ["InGa3"], "O_moves_Å": 0.65, "film's_change": {"furthest_move": "O by 0.65 Å", "move_over_0.5_Å": "2 O", "bonds_broken": "1 In–O and 1 Ga–O", "bonds_made": "2 Ga–O"}, "moving_O's_metals": "Ga at 1.81 Å (4 O), Ga at 1.94 Å (5 O), In at 2.61 Å (5 O)", "atoms_within_3.5_Å_of_the_moving_O_xyz": "O 0.00 0.00 0.00; Ga 0.45 -0.02 -1.76; Ga -1.54 -0.09 1.18; Ga 0.68 1.93 1.17; O -0.36 0.87 2.38; In 0.19 -2.58 0.31; O -1.55 -1.96 1.09; O -2.47 1.29 0.11; O 2.38 1.66 0.35; O 1.98 -1.89 1.02; O -1.15 0.15 -2.71; O 1.96 -1.03 -1.95; O -0.04 3.06 -0.12; O 1.16 1.64 -2.34; Ga -2.63 1.01 -1.90; O -0.33 -3.04 -1.67", "imaginary_wavenumber_cm⁻¹": 98, "over_the_lowest_site_eV": {"r²SCAN": 1.25, "HSE06": 1.43, "DD-PBE0": 1.5, "HSE06, relaxed": 1.44}, "prefactor_from_r²SCAN's_lowest_site_THz": {"100 °C": 9900.0, "200 °C": 7600.0, "300 °C": 6600.0, "400 °C": 6100.0}, "share_of_the_network's_resistance_in_r²SCAN": {"100 °C": "2%", "400 °C": "0%"}, "sets_the_barrier_in": ["r²SCAN"], "notes": ["Here or in a minimum beside it the film itself has relaxed for good, for which 0.13 eV, from the search, was added to every method's energy."]}], "long-range_barrier_eV": {"r²SCAN": 1.25, "HSE06": 1.43, "DD-PBE0": 1.49, "HISS": 1.65, "HSE06, relaxed": 1.4}, "its_range_across_methods": {"eV": 0.4, "percent_of_their_mean": 28}, "that_barrier_plus_the_lowest_site's_formation_energy_eV": {"r²SCAN": 3.38, "HSE06": 3.54, "DD-PBE0": 4.44, "HISS": 4.5, "HSE06, relaxed": 3.55}, "plainly_relaxed_vacancies_over_the_lowest_site_in_r²SCAN_eV": {"least": 0.26, "median": 1.65}, "level_(+2/0)_between_the_lowest_forms,_from_the_conduction_edge_eV": {"r²SCAN": 0.35, "HSE06": 0.22, "DD-PBE0": -0.18, "HISS": 0.0, "HSE06, relaxed": 0.2}, "diffusivity": {"100 °C": {"log10_of_D_in_cm²/s": {"r²SCAN": -16.0, "HSE06": -18.0, "DD-PBE0": -18.9, "HISS": -21.7, "HSE06, relaxed": -17.9}, "range_in_decades": 5.7, "log10_of_D_at_the_edge": {"r²SCAN": -16.0, "HSE06": -18.0, "DD-PBE0": -23.7, "HISS": -21.9, "HSE06, relaxed": -17.9}}, "200 °C": {"log10_of_D_in_cm²/s": {"r²SCAN": -12.7, "DD-PBE0": -14.8, "HISS": -17.0, "HSE06, relaxed": -14.1}, "range_in_decades": 4.3, "log10_of_D_at_the_edge": {"r²SCAN": -12.7, "DD-PBE0": -18.5, "HISS": -17.2, "HSE06, relaxed": -14.1}}, "300 °C": {"log10_of_D_in_cm²/s": {"r²SCAN": -10.5, "HSE06": -11.7, "DD-PBE0": -12.2, "HISS": -14.0, "HSE06, relaxed": -11.7}, "range_in_decades": 3.5, "log10_of_D_at_the_edge": {"r²SCAN": -10.5, "HSE06": -11.7, "HSE06, relaxed": -11.7}}, "400 °C": {"log10_of_D_in_cm²/s": {"r²SCAN": -9.0, "HSE06": -10.0, "DD-PBE0": -10.4, "HISS": -11.9, "HSE06, relaxed": -10.0}, "range_in_decades": 2.8, "log10_of_D_at_the_edge": {"r²SCAN": -9.0, "HSE06": -10.0, "DD-PBE0": -12.8, "HISS": -12.0, "HSE06, relaxed": -10.0}}}, "Arrhenius_fit_of_D": {"activation_energy_eV": {"r²SCAN": 1.16, "HSE06": 1.33, "DD-PBE0": 1.42, "HISS": 1.63, "HSE06, relaxed": 1.32}, "log10_of_D0_in_cm²/s": {"r²SCAN": -0.4, "HSE06": 0.0, "DD-PBE0": 0.3, "HISS": 0.3, "HSE06, relaxed": -0.2}}, "notes": ["The defect was undone at 46 minima of charge +2, and gains of up to 0.28 eV were added back at 113 of all 516.", "The closing checks raised the way's top by 0.09 eV in r²SCAN, and no other way was tried after that."], "run_times": ["rough r²SCAN relaxations of a search, in our DFT code (180 atoms): 37 s on 8 vCPUs (AMD EPYC).", "rough r²SCAN searches for saddles, from guesses or nudged elastic bands, with their descents, in our DFT code, 210 runs (179 atoms): 28 to 157 s each on one H200.", "rough r²SCAN relaxations of a search, in our DFT code, 185 runs (180 atoms): 8 to 40 s each on one H200.", "r²SCAN relaxation and single point, in our DFT code, 7 runs (179 atoms): 11 to 16 s each on one H200.", "single points in HSE06, DD-PBE0, HISS, with the search for lower states, in our DFT code, 17 runs (179 atoms): 36 to 50 s each on one H200.", "HSE06 relaxation and single point, in our DFT code, 7 runs (179 atoms): 19 to 25 s each on one H200.", "the whole cell's rough r²SCAN force constants, by finite differences, in our DFT code, 17 runs (179 atoms): 120 to 148 s each on one H200.", "r²SCAN saddle search and single point, in our DFT code, 10 runs (179 atoms): 12 to 21 s each on one H200.", "HSE06 saddle search and single point, in our DFT code, 10 runs (179 atoms): 25 to 59 s each on one H200.", "the molecule O₂ in each method, in our DFT code (2 atoms): 44 s on one H200.", "r²SCAN saddle search and single point, in our DFT code (179 atoms): 262 s on 8 vCPUs (AMD EPYC).", "single points in HSE06, DD-PBE0, HISS, with the search for lower states, in our DFT code (179 atoms): 45 s on one H100.", "HSE06 saddle search and single point, in our DFT code (179 atoms): 30 s on one H100.", "the whole cell's rough r²SCAN force constants, by finite differences, in our DFT code (179 atoms): 166 s on one H100."]}